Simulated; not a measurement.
{"formula": "YCoS3", "space_group": "Pnma", "property": "orbital make-up of the electronic states", "method": {"name": "r²SCAN, with Löwdin's projections of the states", "program": "our DFT code", "known_error": "In our tests on 61 crystals, our DFT code and VASP agreed within 0.05 eV on a centre and 1 point on a share nine times in ten, but another choice of orbitals often changes a share by 10 to 60% of itself, and typically moves a centre by 0.1 eV, or by 0.3 for an early metal's d and 0.7 for a metal's p."}, "notes": ["Our DFT code projects the states on free atoms' orbitals, made orthogonal by Löwdin's method, and our own script averages over energy, so counts and shares are approximate.", "A shell's centre is the mean energy of the middle 80% of its filled states, over all its element's atoms, and its marks are the means around their 10% and 90% points. Its count includes its share of the bonds, so a formally empty shell has one too.", "Energies are from the valence-band top, and states are counted down to −12 eV, or −17 for Y 4d and S 3p. A shell may have gaps between its marks, so its centre is a mean and needn't be a level. Weight in a distant band can pull a mark far out, and the centre too.", "The shares of the highest filled and the lowest empty state are means over any states that are degenerate with them. Those within 0.3 eV can differ, since a flatter band nearby can outweigh that state.", "The rest of the states lies in shells that aren't named, such as most elements' outer s, or in no orbital, as between the atoms. Most metals' empty p shells aren't projected on, so their neighbours' counts and shares take in part of that weight.", "The d shell of Y is wide enough to take in part of the neighbours' states, so its weight in the filled states can be too high."], "caution": "The crystal's structure or ground state is in some doubt; see the notes after the results.", "structure": {"cell": {"a": 7.581, "b": 3.602, "c": 12.431}, "sites": [["Y", "4c", 0.0882, 0.25, 0.1729], ["Co", "4c", 0.3322, 0.25, 0.9535], ["S", "4c", 0.1944, 0.25, 0.7899], ["S", "4c", 0.3412, 0.25, 0.5046], ["S", "4c", 0.5017, 0.25, 0.0996]], "relaxed_in": "r²SCAN", "starting_structure": "a guess, made by putting other elements into a known structure and scaling its cell"}, "values": {"filled_shells": {"Y 4d": {"electrons_per_atom": 1.8, "centre_eV": null, "lower_mark_eV": null, "upper_mark_eV": -1.8}, "Co 3d": {"electrons_per_atom": 7.7, "centre_eV": -2.22, "lower_mark_eV": -4.7, "upper_mark_eV": -1.1}, "S 3p": {"electrons_per_atom": 4.6, "centre_eV": -3.95, "lower_mark_eV": -6.2, "upper_mark_eV": -1.5}}, "shares_within_0.3_eV_of_the_valence_band_top_percent": {"S 3p": 77, "Co 3d": 13, "Y 4d": 5, "the rest": 4}, "shares_within_0.3_eV_of_the_conduction_band_bottom_percent": {"Co 3d": 52, "S 3p": 26, "Y 4d": 14, "the rest": 8}, "shares_of_the_highest_filled_state_percent": {"S 3p": 77, "Y 4d": 11, "Co 3d": 9, "the rest": 4}, "shares_of_the_lowest_empty_state_percent": {"Co 3d": 55, "S 3p": 21, "Y 4d": 16, "the rest": 8}}, "ground_state": {"method": "r²SCAN", "program": "our DFT code", "energy_above_hull_meV_per_atom": 69, "magnetic_order": "none"}, "notes_on_the_results": {"notes": ["Part of Y 4d lies far down, among the s bands, which pull its lower mark down to −13.4 eV, and can pull its centre too, which comes out at −5.02 eV, so neither is given as a value.", "The remaining notes are on the crystal's structure and ground state.", "In r²SCAN, a gap as narrow as this crystal's is often half the real one, or less."]}, "run_times": {"this_property": ["Our DFT code, r²SCAN single point with density of states (20 atoms, 96 k-points, 600-point k-mesh for the density of states): 36 s on 16 vCPUs (AMD EPYC)."]}}